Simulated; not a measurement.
{"formula": "Cs3YTa2O8", "space_group": "P-3m1", "property": "effective masses", "method": {"name": "r²SCAN without spin–orbit coupling or phonons, as the bare bands' conductivity masses, averaged over each edge's carriers at 300 K", "program": "The DFT code and BoltzTraP2 26.3.1", "known_error": "We have no test on bands as narrow as its holes', whose masses depend strongly on the functional, and whose real carriers often hop as small polarons, while in our tests the electrons' masses of 12 semiconductors were 8% off HSE06's."}, "notes": ["A carrier's mass is the harmonic mean over directions.", "The distance to the next band is the least at one k-point, among the states within 0.1 eV of the edge.", "The remaining notes are on the crystal's structure and ground state.", "In a wide-gap oxide of Ti, V, Nb, Ta, Mo or W, the gap in r²SCAN is typically 0 to 15% below the measured edge of absorption, by our tests."], "structure": {"cell": {"a": 6.303, "c": 8.402}, "sites": [["Cs", "1a", 0, 0, 0], ["Cs", "2d", "1/3", "2/3", 0.2776], ["Y", "1b", 0, 0, 0.5], ["Ta", "2d", "1/3", "2/3", 0.7259], ["O", "2d", "1/3", "2/3", 0.9406], ["O", "6i", 0.1707, 0.8293, 0.6556]], "relaxed_in": "r²SCAN", "starting_structure": "a guess, made by putting other elements into a known structure and scaling its cell"}, "values": {"electron_mass_mₑ": 0.49, "electron_masses_by_direction_mₑ": {"in the ab plane": 0.48, "along c": 0.5}, "electron_density_of_states_mass_mₑ": 0.47, "effective_density_of_conduction_states_at_300_K_per_cm3": 8.1e+18, "conduction_bottom_at": "Γ", "distance_to_the_next_conduction_band_eV": 0.05, "hole_mass_mₑ": 4.5, "hole_masses_by_direction_mₑ": {"in the ab plane": 4.9, "along c": 3.8}, "hole_density_of_states_mass_mₑ": 13, "effective_density_of_valence_states_at_300_K_per_cm3": 1.1e+21, "valence_top_at": "M", "distance_to_the_next_valence_band_eV": 0.0}, "ground_state": {"method": "r²SCAN", "program": "dft", "energy_above_hull_meV_per_atom": 24, "magnetic_order": "none"}, "run_times": {"this_property": ["r²SCAN single point with band energies, 2 runs (14 atoms, 36 k-points): 12 s (bands at 1 k-point) and 17 s (bands at 31 k-points) on 4 vCPUs (Intel Xeon).", "r²SCAN single point with band energies, 4 runs (14 atoms, 36 k-points): from 15 s (bands at 206 k-points) to 25 s (bands at 320 k-points) on 16 vCPUs (Intel Xeon), summing to 79 s.", "BoltzTraP2, band interpolation and Boltzmann transport (14 atoms, 8 bands, 329 irreducible k-points): 8 s on 4 vCPUs (Intel Xeon).", "Together these used 24 vCPU-minutes."]}}